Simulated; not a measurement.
{"material": "Pm-3m Sr₃BiN(110) on Fd-3m MgIn₂S₄(100)", "family": "junctions of semiconductors and insulators", "design": {"substrate": "MgIn2S4", "film": "Sr3BiN", "fit": 1}, "method": "One abrupt interface between two stoichiometric slabs in vacuum, at 0 K, with the film strained to the substrate. Indices are on the axes of each space group's standard setting. Each crystal was relaxed beforehand in r²SCAN+rVV10 in VASP. The learned potential PET-MAD ranked its faces and endings, and with D3 chose the arrangement, and but for magnetic metals and some other magnets set the film's thinning and inner displacements and each slab's far face, which DFT holds as they are. r²SCAN+rVV10 in our DFT code (PAW, 480 eV, dipole correction) relaxed up to 6 Å on each side of the interface, and the same atoms of each slab alone, for up to three pairs of endings. The values are those of the pair with the highest work of separation less the cost of its two cuts, which is the potential's less what the bare slabs gain in DFT. Band edges are those of the unstrained bulk crystals in HSE06, plus any spin–orbit shift, lined up by the atoms' potentials in each slab's middle, and followed to the interface along any field there. The spin–orbit shifts of Sr₃BiN are HSE06's own, on that build. They're how far the whole zone's edges move, against the mean potential, when the coupling is turned on. The spin–orbit shifts of MgIn₂S₄ are from r²SCAN in VASP.", "check_against_measurements": {"summary": "The valence offsets were compared with published measurements on 103 pairs, whatever face was measured, and the conduction offsets on 40, many of them derived from measured gaps. They were 0.91 and 0.93 eV off (root mean square). Half of the valence offsets were within 0.38 eV, but 19 missed by over 1 eV, and the worst by 3.9 eV. Sorted afterwards, those with a face that is said to be made neutral by a partly filled plane, or with a warning of a field, did no better than predicting no change, and those with a gap of over 6 eV were about 1.2 eV off. The work and the dipole are unchecked. About a fifth of the library was added after this comparison: most of its magnets, ordered alloys and semimetals, every crystal of over 24 atoms, and those with Pr, Nd or a noble gas.", "properties": {"valence offset": {"bar": "missed, with a mean error in a change of 0.92 eV, against a bar of 0.35 and 1.76 for predicting no change", "least_change_taken_as_resolved": "0.95 eV"}, "conduction offset": {"bar": "missed, with a mean error in a change of 0.70 eV, against a bar of 0.35 and 1.42 for predicting no change", "least_change_taken_as_resolved": "0.95 eV"}}}, "known_limit": "Our DFT code often warns that a k-mesh, which is shifted off Γ, lacks the crystal's symmetry. For 107 bulk crystals with that warning, the HSE06 gaps were within 0.1 eV of VASP's. Its effect on the slabs is untested.", "warnings": ["Nothing tests how far the two crystals would react in time, or whether this interface could be grown. Other faces, endings or oxygen contents can give very different values."], "caution": "Some of these results are doubtful; see the notes after them.", "substrate": {"formula": "MgIn2S4", "space_group": "Fd-3m", "lattice_lengths_A": [10.764, 10.764, 10.764], "face": "(100)", "cells_in_the_ending": 1, "outer_planes_before_relaxing": "InS₂, Mg at 1.4 Å, In₂S₄ at 2.8 Å (the cut goes through a plane of In₂S₄, and leaves it partly filled, with InS₂)", "on_the_relaxed_bare_face": "each element's outermost atom lies at a depth of 0.0 Å for S, 0.8 Å for In and 2.1 Å for Mg", "hse06_gap_eV": 2.73, "r2scan_rvv10_gap_without_spin_orbit_coupling_eV": 2.16, "spin_orbit_coupling_included": true, "bare_ionisation_energy_eV": 7.51, "bare_electron_affinity_eV": 4.79}, "film": {"formula": "Sr3BiN", "space_group": "Pm-3m", "lattice_lengths_A": [5.209, 5.209, 5.209], "face": "(110)", "cells_in_the_ending": 1, "outer_planes_before_relaxing": "Sr, SrBiN at 1.8 Å (the cut goes through a plane of Sr₂, and leaves it partly filled, with Sr)", "on_the_relaxed_bare_face": "each element's outermost atom lies at a depth of 0.0 Å for Sr, 1.4 Å for N and 1.5 Å for Bi", "note": "The lattice lengths are the unstrained crystal's, and the bare levels the strained film's.", "hse06_gap_eV": 0.58, "r2scan_rvv10_gap_without_spin_orbit_coupling_eV": 0.55, "spin_orbit_coupling_included": true, "bare_ionisation_energy_eV": 1.88, "bare_electron_affinity_eV": 1.3}, "fit": "3 cells of Sr₃BiN(110) on 2 of MgIn₂S₄(100), with [1-10] along [011], in 115.9 Å² and 188 atoms; the film is strained by +3.3% and −2.6% in the plane and +0.0% along its normal", "values": {"valence_offset_eV": null, "conduction_offset_eV": null, "work_of_separation_J_per_m2": null, "shortest_distance_across_A": null, "interface_dipole_eV": null, "alignment": null}, "standard_errors": {}, "definitions": {"valence_offset_eV": "The film's valence edge less the substrate's.", "conduction_offset_eV": "The film's conduction edge less the substrate's.", "work_of_separation_J_per_m2": "The energy to part the interface into two relaxed slabs, with the film still strained.", "shortest_distance_across_A": "The shortest distance between an atom of the substrate and one of the film.", "interface_dipole_eV": "How far joining raises the film's levels against the substrate's, from where a common vacuum level puts them."}, "search": ["MgIn₂S₄ ends, before relaxing and in one cell of its face, in InS₂, Mg at 1.4 Å, In₂S₄ at 2.8 Å (the cut goes through a plane of In₂S₄, and leaves it partly filled, with InS₂)", "Sr₃BiN ends, before relaxing and in one cell of its face, in Sr, SrBiN at 1.8 Å (the cut goes through a plane of Sr₂, and leaves it partly filled, with Sr)"], "other_endings": [], "bonding": null, "structure": {"cell_A": [[7.612, 0.0, 0.0], [0.0, 15.223, 0.0], [0.0, 0.0, 56.0]], "symbols": "S In S Mg S S In In S S Mg S S In In S S Mg S S In In S S Mg S S In In S S Mg S S In In S S Mg S S In In S S Mg S In S S In S Mg S S In In S S Mg S S In In S S Mg S S In In S S Mg S S In In S S Mg S S In In S S Mg S S In In S S Mg S In S Sr Sr Bi N Sr Sr Sr Bi N Sr Sr Sr Bi N Sr Sr Sr Bi N Sr Sr Sr Bi N Sr Sr Sr Bi N Sr Sr Sr Bi N Sr Sr Sr Bi N Sr Sr Sr Bi N Sr Sr Sr Bi N Sr Sr Sr Bi N Sr Sr Sr Bi N Sr Sr Sr Bi N Sr Sr Sr Bi N Sr Sr Sr Bi N Sr Sr Sr Bi N Sr Sr Sr Bi N Sr Sr Sr Bi N Sr", "substrate_atoms": 98, "positions_from_the_learned_potential_A": [[5.64, 0.52, 7.14], [3.84, 1.77, 7.91], [2.02, 3.24, 7.59], [6.57, 0.06, 9.28], [3.93, 5.58, 10.03], [3.9, 1.94, 10.45], [1.96, 3.84, 10.03], [5.65, 3.88, 10.65], [7.51, 2.09, 10.39], [7.6, 5.63, 10.29], [3.84, 15.0, 11.69], [5.9, 3.85, 13.12], [1.86, 3.84, 12.78], [0.11, 5.74, 12.97], [0.07, 1.94, 12.98], [1.84, 0.02, 13.06], [5.88, 15.21, 13.05], [3.81, 3.81, 14.33], [0.0, 1.8, 15.6], [0.0, 5.81, 15.6], [5.71, -0.0, 15.68], [1.9, -0.0, 15.68], [3.81, 5.81, 15.75], [3.81, 1.8, 15.75], [7.61, 3.81, 17.02], [2.01, -0.0, 18.29], [5.61, -0.0, 18.29], [3.81, 1.9, 18.37], [3.81, 5.71, 18.37], [5.61, 3.81, 18.44], [2.01, 3.81, 18.44], [0.0, 0.0, 19.71], [3.7, 5.64, 21.06], [3.8, 2.12, 21.07], [1.79, 3.92, 21.1], [5.63, 3.91, 21.05], [7.53, 2.13, 20.96], [7.45, 5.69, 21.38], [3.56, 7.6, 22.51], [5.6, 3.64, 23.98], [1.55, 3.8, 23.86], [7.33, 5.81, 24.12], [7.53, 1.88, 23.45], [1.57, 7.62, 24.11], [5.98, 15.18, 23.88], [3.41, 2.23, 24.38], [6.51, 6.1, 26.74], [2.24, 9.18, 27.41], [3.75, 1.1, 26.49], [5.64, 8.13, 7.14], [3.84, 9.38, 7.91], [2.02, 10.85, 7.59], [6.57, 7.67, 9.28], [3.93, 13.19, 10.03], [3.9, 9.56, 10.45], [1.96, 11.46, 10.03], [5.65, 11.49, 10.65], [7.51, 9.7, 10.39], [7.6, 13.24, 10.29], [3.84, 7.39, 11.69], [5.9, 11.46, 13.12], [1.86, 11.46, 12.78], [0.11, 13.35, 12.97], [0.07, 9.55, 12.98], [1.84, 7.64, 13.06], [5.88, 7.59, 13.05], [3.81, 11.42, 14.33], [0.0, 9.41, 15.6], [0.0, 13.42, 15.6], [5.71, 7.61, 15.68], [1.9, 7.61, 15.68], [3.81, 13.42, 15.75], [3.81, 9.41, 15.75], [7.61, 11.42, 17.02], [2.01, 7.61, 18.29], [5.61, 7.61, 18.29], [3.81, 9.51, 18.37], [3.81, 13.32, 18.37], [5.61, 11.42, 18.44], [2.01, 11.42, 18.44], [-0.0, 7.61, 19.71], [3.88, 13.19, 20.95], [3.88, 9.6, 21.04], [1.98, 11.39, 21.0], [5.82, 11.53, 21.01], [0.01, 9.64, 20.93], [0.15, 13.27, 21.14], [4.08, 15.18, 22.24], [6.12, 11.56, 23.6], [1.92, 11.26, 23.52], [0.45, 13.49, 23.74], [0.0, 9.46, 23.41], [2.0, 0.29, 23.5], [5.44, 8.1, 24.12], [4.11, 10.37, 24.18], [0.6, 13.14, 26.21], [2.02, 14.56, 27.61], [4.05, 11.08, 26.44], [2.21, 3.73, 48.86], [7.34, 1.19, 47.6], [3.75, 1.19, 47.3], [0.3, 3.72, 47.51], [5.57, 3.72, 45.74], [1.78, 3.72, 45.48], [3.8, 1.19, 43.77], [7.61, 1.19, 43.77], [3.8, 3.72, 43.77], [1.9, 3.72, 41.93], [5.7, 3.72, 41.93], [7.61, 1.19, 40.08], [3.8, 1.19, 40.08], [7.61, 3.72, 40.08], [5.7, 3.72, 38.24], [1.9, 3.72, 38.24], [3.8, 1.19, 36.4], [7.61, 1.19, 36.4], [3.8, 3.72, 36.4], [1.9, 3.72, 34.56], [5.7, 3.72, 34.56], [0.03, 1.23, 32.7], [3.81, 1.2, 32.79], [0.03, 3.75, 32.79], [5.76, 3.93, 30.92], [1.99, 3.86, 30.7], [3.8, 1.36, 29.29], [0.06, 1.15, 29.19], [4.12, 3.84, 29.13], [5.7, 3.32, 27.17], [2.21, 8.8, 48.86], [7.34, 6.26, 47.6], [3.75, 6.26, 47.3], [0.3, 8.8, 47.51], [5.57, 8.8, 45.74], [1.78, 8.8, 45.48], [3.8, 6.26, 43.77], [7.61, 6.26, 43.77], [3.8, 8.8, 43.77], [1.9, 8.8, 41.93], [5.7, 8.8, 41.93], [7.61, 6.26, 40.08], [3.8, 6.26, 40.08], [7.61, 8.8, 40.08], [5.7, 8.8, 38.24], [1.9, 8.8, 38.24], [3.8, 6.26, 36.4], [7.61, 6.26, 36.4], [3.8, 8.8, 36.4], [1.9, 8.8, 34.56], [5.7, 8.8, 34.56], [0.03, 6.26, 32.87], [3.77, 6.28, 32.8], [7.6, 8.75, 32.79], [5.6, 8.69, 30.84], [1.85, 8.76, 30.79], [3.75, 6.19, 28.4], [0.08, 6.3, 29.18], [3.81, 8.75, 28.96], [6.07, 9.05, 27.13], [2.21, 13.88, 48.86], [7.34, 11.34, 47.6], [3.75, 11.34, 47.3], [0.3, 13.87, 47.51], [5.57, 13.87, 45.74], [1.78, 13.87, 45.48], [3.8, 11.34, 43.77], [7.61, 11.34, 43.77], [3.8, 13.87, 43.77], [1.9, 13.87, 41.93], [5.7, 13.87, 41.93], [7.61, 11.34, 40.08], [3.8, 11.34, 40.08], [7.61, 13.87, 40.08], [5.7, 13.87, 38.24], [1.9, 13.87, 38.24], [3.8, 11.34, 36.4], [7.61, 11.34, 36.4], [3.8, 13.87, 36.4], [1.9, 13.87, 34.56], [5.7, 13.87, 34.56], [7.56, 11.3, 32.75], [3.77, 11.34, 32.78], [7.56, 13.88, 32.77], [5.73, 13.91, 30.84], [1.79, 13.85, 30.91], [3.8, 11.43, 29.17], [7.54, 11.28, 29.38], [3.62, 13.97, 28.98], [5.38, 13.83, 26.68]], "relaxed_positions_A": [[5.64, 0.52, 7.14], [3.84, 1.77, 7.91], [2.02, 3.24, 7.59], [6.57, 0.06, 9.28], [3.93, 5.58, 10.03], [3.9, 1.94, 10.45], [1.96, 3.84, 10.03], [5.65, 3.88, 10.65], [7.51, 2.09, 10.39], [7.6, 5.63, 10.29], [3.84, 15.0, 11.69], [5.9, 3.85, 13.12], [1.86, 3.84, 12.78], [0.11, 5.74, 12.97], [0.07, 1.94, 12.98], [1.84, 0.02, 13.06], [5.88, 15.21, 13.05], [3.81, 3.81, 14.33], [0.0, 1.8, 15.6], [0.0, 5.81, 15.6], [5.71, 0.0, 15.68], [1.9, 0.0, 15.68], [3.81, 5.81, 15.75], [3.81, 1.8, 15.75], [7.61, 3.81, 17.02], [2.01, 0.0, 18.29], [5.61, 0.0, 18.29], [3.81, 1.9, 18.37], [3.81, 5.71, 18.37], [5.61, 3.81, 18.44], [2.01, 3.81, 18.44], [0.0, 0.0, 19.71], [3.68, 5.66, 21.06], [3.77, 2.1, 21.01], [1.77, 3.93, 21.13], [5.6, 3.9, 21.12], [7.51, 2.12, 20.96], [7.43, 5.69, 21.35], [3.56, 7.64, 22.52], [5.51, 3.56, 23.9], [1.51, 3.78, 23.86], [7.31, 5.82, 24.18], [7.49, 1.85, 23.46], [1.57, 7.64, 24.07], [5.98, 15.14, 23.91], [3.35, 2.21, 24.45], [6.54, 6.07, 26.72], [2.27, 9.17, 27.45], [3.73, 1.09, 26.53], [5.64, 8.13, 7.14], [3.84, 9.38, 7.91], [2.02, 10.85, 7.59], [6.57, 7.67, 9.28], [3.93, 13.19, 10.03], [3.9, 9.56, 10.45], [1.96, 11.46, 10.03], [5.65, 11.49, 10.65], [7.51, 9.7, 10.39], [7.6, 13.24, 10.29], [3.84, 7.39, 11.69], [5.9, 11.46, 13.12], [1.86, 11.46, 12.78], [0.11, 13.35, 12.97], [0.07, 9.55, 12.98], [1.84, 7.64, 13.06], [5.88, 7.59, 13.05], [3.81, 11.42, 14.33], [0.0, 9.41, 15.6], [0.0, 13.42, 15.6], [5.71, 7.61, 15.68], [1.9, 7.61, 15.68], [3.81, 13.42, 15.75], [3.81, 9.41, 15.75], [7.61, 11.42, 17.02], [2.01, 7.61, 18.29], [5.61, 7.61, 18.29], [3.81, 9.51, 18.37], [3.81, 13.32, 18.37], [5.61, 11.42, 18.44], [2.01, 11.42, 18.44], [0.0, 7.61, 19.71], [3.9, 13.21, 20.95], [3.88, 9.6, 20.98], [1.99, 11.39, 21.02], [5.83, 11.52, 21.03], [0.02, 9.64, 20.94], [0.17, 13.27, 21.13], [4.09, 15.2, 22.27], [6.13, 11.55, 23.59], [1.95, 11.26, 23.53], [0.45, 13.46, 23.79], [-0.01, 9.45, 23.43], [2.0, 0.28, 23.51], [5.38, 8.18, 24.13], [4.11, 10.42, 24.31], [0.61, 13.1, 26.25], [2.04, 14.51, 27.68], [4.15, 11.19, 26.52], [2.22, 3.75, 48.92], [7.34, 1.22, 47.66], [3.75, 1.22, 47.36], [0.3, 3.75, 47.57], [5.58, 3.75, 45.8], [1.78, 3.75, 45.54], [3.8, 1.21, 43.83], [7.61, 1.21, 43.83], [3.8, 3.75, 43.83], [1.9, 3.75, 41.98], [5.71, 3.75, 41.98], [7.61, 1.21, 40.14], [3.8, 1.21, 40.14], [7.61, 3.75, 40.14], [5.71, 3.75, 38.3], [1.9, 3.75, 38.3], [3.8, 1.21, 36.46], [7.61, 1.21, 36.46], [3.8, 3.75, 36.46], [1.9, 3.75, 34.62], [5.71, 3.75, 34.62], [0.02, 1.25, 32.74], [3.81, 1.22, 32.84], [0.05, 3.79, 32.8], [5.74, 3.96, 30.97], [1.94, 3.88, 30.77], [3.75, 1.39, 29.35], [0.06, 1.17, 29.19], [4.13, 3.84, 29.17], [5.69, 3.31, 27.24], [2.22, 8.83, 48.92], [7.34, 6.29, 47.66], [3.75, 6.29, 47.36], [0.3, 8.82, 47.57], [5.58, 8.83, 45.8], [1.78, 8.82, 45.54], [3.8, 6.29, 43.83], [7.61, 6.29, 43.83], [3.8, 8.82, 43.83], [1.9, 8.82, 41.98], [5.71, 8.82, 41.98], [7.61, 6.29, 40.14], [3.8, 6.29, 40.14], [7.61, 8.82, 40.14], [5.71, 8.82, 38.3], [1.9, 8.82, 38.3], [3.8, 6.29, 36.46], [7.61, 6.29, 36.46], [3.8, 8.82, 36.46], [1.9, 8.82, 34.62], [5.71, 8.82, 34.62], [0.05, 6.28, 32.95], [3.76, 6.31, 32.83], [7.6, 8.77, 32.78], [5.63, 8.71, 30.92], [1.86, 8.8, 30.87], [3.75, 6.19, 28.45], [0.03, 6.35, 29.25], [3.85, 8.77, 29.02], [6.06, 9.03, 27.21], [2.22, 13.9, 48.92], [7.34, 11.36, 47.66], [3.75, 11.36, 47.36], [0.3, 13.9, 47.57], [5.58, 13.9, 45.8], [1.78, 13.9, 45.54], [3.8, 11.36, 43.83], [7.61, 11.36, 43.83], [3.8, 13.9, 43.83], [1.9, 13.9, 41.98], [5.71, 13.9, 41.98], [7.61, 11.36, 40.14], [3.8, 11.36, 40.14], [7.61, 13.9, 40.14], [5.71, 13.9, 38.3], [1.9, 13.9, 38.3], [3.8, 11.36, 36.46], [7.61, 11.36, 36.46], [3.8, 13.9, 36.46], [1.9, 13.9, 34.62], [5.71, 13.9, 34.62], [7.56, 11.34, 32.8], [3.79, 11.35, 32.82], [7.56, 13.91, 32.79], [5.72, 13.94, 30.91], [1.79, 13.86, 30.97], [3.81, 11.43, 29.25], [7.56, 11.33, 29.39], [3.64, 13.98, 29.05], [5.45, 13.9, 26.86]], "largest_force_eV_per_A": 0.068}, "notes_on_the_results": {"warnings": ["MgIn₂S₄'s bare levels, and so the dipole, are those of its partly filled plane, and may be far from a real surface's. So may the line-up, where the crystals hardly bond.", "Alone, the slab of Sr₃BiN carries a field, by which its bare levels were moved 0.12 eV.", "Sr₃BiN's bare levels, and so the dipole, are those of its partly filled plane, and may be far from a real surface's. So may the line-up, where the crystals hardly bond.", "The joined cell has next to no gap in r²SCAN, so the offsets depend on how the states there are filled.", "The joined cell has rearranged, moving an atom of In in MgIn₂S₄ by 1.9 Å, and another search could end elsewhere.", "The crystals have begun to react or mix, and the values include that. These atoms have lost at least half of their shortest bonds to their own crystal, and are bonded to the other: 1 S of MgIn₂S₄ (from In to Bi) and 1 In of MgIn₂S₄ (from S to N).", "The comparison with measurements had no search of the whole zone, and took every spin–orbit shift from r²SCAN, so it doesn't test how the edges of Sr₃BiN are found here."], "why_null": "Values of valence_offset_eV, conduction_offset_eV, work_of_separation_J_per_m2, shortest_distance_across_A, interface_dipole_eV, alignment and bonding that aren't known to be sound are left out."}, "run_times": ["structure search with the learned potential PET-MAD and D3 (188 atoms): 674 s on 16 vCPUs (AMD EPYC).", "r²SCAN+rVV10 potentials and edges of a bulk crystal in our DFT code, 2 runs (5 to 14 atoms): 5 to 9 s each on 16 vCPUs (AMD EPYC).", "HSE06 band edges of a bulk crystal in our DFT code, 2 runs (5 to 14 atoms): 6 to 21 s each on 16 vCPUs (AMD EPYC, Intel Xeon).", "r²SCAN+rVV10 relaxation of a slab in our DFT code, 3 runs (90 to 188 atoms): 116 to 1,162 s each on 16 vCPUs (Intel Xeon).", "r²SCAN+rVV10 single point of a slab in our DFT code, 3 runs (90 to 188 atoms): 104 to 502 s each on 16 vCPUs (Intel Xeon).", "HSE06 band edges of MgIn₂S₄, at listed points and over the zone, in our DFT code (14 atoms): 29 s on 16 vCPUs (Intel Xeon).", "HSE06 band edges of Sr₃BiN, at listed points and over the zone, in our DFT code (5 atoms): 8 s on 16 vCPUs (AMD EPYC).", "HSE06 band edges of Sr₃BiN over the zone, without and with spin–orbit coupling, each started from r²SCAN, in our DFT code (5 atoms): 65 s on 16 vCPUs (Intel Xeon)."]}